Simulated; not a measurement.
{"film": "amorphous In–Ga–Zn oxide (In:Ga:Zn = 2:1:3)", "defect": "an added H₂ molecule", "series": "H₂ molecules in amorphous In–Ga–Zn oxide (In:Ga:Zn = 2:1:3), from site to site", "method": "Plane-wave PAW DFT in our DFT code, at the one k-point (¼, ¼, ¼) and at the film's own fixed lattice. r²SCAN found the structures, with the middle of a smooth cutoff at 330 eV in the searches and then at 540 eV. HSE06, DD-PBE0 and HISS are single points at those structures, at 510 eV. DD-PBE0 has 1/ε∞ = 0.26 of exact exchange, by the film's calculated ε∞, and HISS is a double range-separated hybrid. An even number of electrons was relaxed without spin, and then tested for a lower magnetic state in r²SCAN, but in the hybrids only at saddles with a narrow gap. \"HSE06, relaxed\" is no single point, but has each structure converged again in HSE06. At each charge DFT relaxed starting structures about the site, and for a full shell that stayed there a learned potential proposed more. The lowest form at the site was taken, which needn't be the lowest in the cell. Where hops were searched, it then settled, step by step, into any lower minimum that it reaches with its electrons kept, either over less than 0.2 eV or, if that minimum is no hop away, by a way no higher than its lowest hop. Values are for the settled form unless they say otherwise. Only intact H₂ was searched, and a split pair may lie lower. Its turning is treated as a harmonic vibration, which is crude in a wide void. A hop moves an O or H by over 1.5 Å to another site, or changes what an H is bonded to. It keeps any trapped electrons at every minimum and saddle on its way, and in r²SCAN has a barrier back of at least 0.15 eV. Its barrier is r²SCAN's highest saddle over the start, with no zero-point energy or correction for images. Where it has several, those within 0.1 eV of that one were tested too, and some lower ones, as where its prefactor is large. Its rate adds the waiting time over any of them that lengthens the wait by a quarter or more in some method. An untested one may still be the slowest. A rate is along that one way, and counts no time in any minimum but the start. A hop's end may fall further. A single hop may be undone, so these aren't the activation energies of diffusion. Climbing-image nudged elastic bands (NEBs) ran towards the likeliest neighbouring minima. A saddle was sought at each hump, and any that converged was relaxed down both sides, until saddles, or NEBs with no hump, joined the two ends, or a few rounds had run. The lowest hops found are given, with each sort of end in turn. Rates are from harmonic transition-state theory with quantum modes and no thermal expansion, times Skodje and Truhlar's tunnelling factor for a parabolic barrier. A prefactor is one saddle's rate divided by exp(−barrier/kT), so it includes the zero-point energy, which the barrier leaves out. Every method's rate has r²SCAN's prefactor, in which any other mode within 15 cm⁻¹ of zero counts as 15. The modes are the whole cell's, at the lower cutoff. Structures and charges are r²SCAN's. In, Ga and Zn count as bonded to O within 2.65, 2.35 and 2.5 Å, and to H within 2.45, 2.2 and 2.25. A bond to O is broken or made if it passes that by 0.15 Å on both sides. Coordinates are in Å from the O, the vacant site, the H or the middle of two H.", "film's_making": "The film is modelled by 7 cubic, periodic and stoichiometric cells of 162 atoms, with no surface and no hydrogen of their own. A learned potential cooled each from a melt, at 10 K/ps from 1,900 to 700 K, at no pressure. 3 more of this film's cells were dropped for beginning to crystallise. r²SCAN relaxed the cells to zero pressure, though a cube keeps a shear stress of about 1 GPa, and aged them: it put a vacancy (neutral, and +2) or a proton at each O, or a hydride beside each metal atom, relaxed, undid that and relaxed again, and kept any form that was over 0.04 eV lower with no O–O or metal–metal bond. A wider search can still find lower ones. A sputtered or ALD film isn't made so, and its structure may differ.", "known_errors": "At 34 sites r²SCAN's search was repeated with twice the effort and another seed. Of their 50 lowest barriers, 37 stayed within 0.05 eV. The rest moved by a median of 24%, and three several-fold, mostly as the defect began in another form. At the full cutoff and with opposite finite differences, 12 hops' r²SCAN prefactors moved by 0.08 of a decade (root mean square; 20%), but the harmonic approximation itself wasn't tested. Converged again in cells eight times as large, in r²SCAN at the lower cutoff, 61 barriers moved by 0.10 eV (root mean square; 12% of their mean), and most where the defect rearranges the film widely. Nine more had saddles whose filled level lay over r²SCAN's conduction edge or within 0.3 eV of it, and at least four of those ionised. Even with their electrons kept at the defect, the nine fell by 25% on average (17% in HSE06 at those structures), and two by over 75%. At the same structures, 31 r²SCAN barriers differed in VASP by 0.05 eV (root mean square; 6%). Against the RPA at the same structures, 36 barriers of defects with H were on average 12% lower in r²SCAN, and 7 to 8% in HSE06 and DD-PBE0, while HISS's scattered by 12%. For 24 of bare vacancies, the root mean square difference was 5% in HSE06 and DD-PBE0, 10% in r²SCAN and 14% in HISS.", "lab_check": "We found no measured barrier or rate that is known to be this defect's, so these values are unchecked. Models of films' anneals and transistors' drift that were built on like calculations have missed their tests against measurements.", "cell": {"atoms": "In24 Ga12 Zn36 O90", "side_Å": 12.76, "film's_density_g/cm³": 6.06}, "site": "cell 7, site 149, an O that was chosen beside its cell's widest void", "charges": [{"charge": "0", "start": {"hydrogen_is": "H₂", "hydrogen": [{"nearest_O_Å": 2.326, "other_H_Å": 0.75, "Bader_charge_e": -0.02}, {"nearest_O_Å": 2.378, "other_H_Å": 0.75, "Bader_charge_e": 0.01}]}, "search": "33 relaxations at neighbouring places, 27 NEBs and 36 saddles", "hops": [{"hop": "from H₂ to one H on metal and a hydroxyl", "saddles_on_the_way": 1, "H_moves_Å": [1.33, 0.81], "film's_change": {"furthest_move": "Zn by 1.44 Å", "move_over_0.5_Å": "1 Zn", "bonds_broken": "1 Zn–O"}, "saddle": {"its_unstable_mode_moves_most": "H", "hydrogen": [{"nearest_O_Å": 1.315, "next_O_Å": 2.78, "between_those_O_Å": 3.1, "nearest_O's_metals": "Zn at 1.95 Å (4 O), In at 2.15 Å (6 O), In at 2.19 Å (5 O)", "its_metals": "Zn at 2.20 Å (3 O)", "other_H_Å": 0.943, "Bader_charge_e": 0.37}, {"nearest_O_Å": 2.255, "its_metals": "Zn at 1.75 Å (3 O)", "other_H_Å": 0.943, "Bader_charge_e": -0.36}], "atoms_within_3.5_Å_of_the_moving_H_xyz": "H 0.00 0.00 0.00; H 0.28 -0.37 0.82; O -0.44 0.63 -1.07; Zn -0.79 -1.72 1.14; Zn -0.53 2.40 -0.26; In -2.17 -0.69 -1.38; O -2.59 -0.76 0.69; Zn 2.22 1.35 1.09; O -0.71 -2.74 -0.46; In 0.67 0.27 -2.87; O -1.36 2.24 1.52; O 1.35 2.80 0.14; Zn -2.50 0.71 2.07; O 1.58 0.87 2.80; O -0.90 -1.19 -3.01; O 2.17 -1.32 -2.39", "imaginary_wavenumber_cm⁻¹": 661}, "end": {"hydrogen_is": "one H on metal and a hydroxyl", "hydrogen": [{"nearest_O_Å": 1.009, "next_O_Å": 2.9, "between_those_O_Å": 3.12, "nearest_O's_metals": "Zn at 2.00 Å (4 O), In at 2.19 Å (6 O), In at 2.27 Å (6 O)", "other_H_Å": 1.368, "Bader_charge_e": 0.55}, {"nearest_O_Å": 2.371, "its_metals": "Zn at 1.66 Å (3 O), Zn at 2.08 Å (3 O)", "other_H_Å": 1.368, "Bader_charge_e": -0.45}]}, "end_over_the_start_eV": {"r²SCAN": 0.28, "HSE06": 0.24, "DD-PBE0": 0.24, "HISS": 0.27, "HSE06, relaxed": 0.23}, "barrier_eV": {"r²SCAN": 0.47, "HSE06": 0.48, "DD-PBE0": 0.49, "HISS": 0.55, "HSE06, relaxed": 0.48}, "barrier's_range_across_methods": {"eV": 0.07, "percent_of_their_mean": 15}, "zero-point_change_eV": -0.02, "rates": {"100 °C": {"prefactor_THz": 6.3, "log10_of_the_rate_per_second": {"r²SCAN": 6.4, "HSE06": 6.3, "DD-PBE0": 6.2, "HISS": 5.4, "HSE06, relaxed": 6.3}, "range_in_decades": 1.0, "H's_rate_over_D's": 2.3}, "250 °C": {"prefactor_THz": 3.6, "log10_of_the_rate_per_second": {"r²SCAN": 8.0, "HSE06": 7.9, "DD-PBE0": 7.9, "HISS": 7.3, "HSE06, relaxed": 7.9}, "range_in_decades": 0.7, "H's_rate_over_D's": 2.1}, "400 °C": {"prefactor_THz": 2.5, "log10_of_the_rate_per_second": {"r²SCAN": 8.9, "HSE06": 8.8, "DD-PBE0": 8.7, "HISS": 8.3, "HSE06, relaxed": 8.8}, "range_in_decades": 0.6, "H's_rate_over_D's": 1.9}}}, {"hop": "from H₂ to one H on metal and a hydroxyl", "saddles_on_the_way": 1, "H_moves_Å": [0.56, 1.09], "film's_change": {"furthest_move": "Zn by 1.46 Å", "move_over_0.5_Å": "1 Zn and 1 O", "bonds_broken": "2 In–O and 2 Zn–O"}, "saddle": {"its_unstable_mode_moves_most": "H", "hydrogen": [{"nearest_O_Å": 2.283, "its_metals": "Zn at 1.75 Å (3 O)", "other_H_Å": 0.941, "Bader_charge_e": -0.36}, {"nearest_O_Å": 1.342, "next_O_Å": 2.57, "between_those_O_Å": 2.89, "nearest_O's_metals": "Ga at 2.00 Å (5 O), In at 2.16 Å (5 O), In at 2.22 Å (5 O)", "its_metals": "Zn at 2.16 Å (3 O)", "other_H_Å": 0.941, "Bader_charge_e": 0.37}], "atoms_within_3.5_Å_of_the_moving_H_xyz": "H 0.00 0.00 0.00; H -0.58 0.45 -0.59; O 0.85 -0.58 0.86; Zn -2.06 -0.45 -0.46; O 0.38 2.25 1.18; Ga 1.11 0.86 2.22; O -1.99 -1.25 1.23; In -0.27 -2.43 1.35; In 2.45 -1.37 -0.38; O 2.30 1.45 -1.14; Zn 1.02 2.71 -0.55; O 0.88 -2.57 -1.27; O -2.03 -1.50 -2.04; Zn -2.04 0.03 2.61; O -0.33 0.41 3.42", "imaginary_wavenumber_cm⁻¹": 715}, "end": {"hydrogen_is": "one H on metal and a hydroxyl", "hydrogen": [{"nearest_O_Å": 2.685, "its_metals": "Zn at 1.67 Å (3 O), Zn at 1.97 Å (3 O)", "other_H_Å": 1.708, "Bader_charge_e": -0.44}, {"nearest_O_Å": 0.981, "next_O_Å": 2.5, "between_those_O_Å": 2.81, "nearest_O's_metals": "Ga at 2.06 Å (5 O), In at 2.23 Å (6 O), In at 2.31 Å (5 O)", "other_H_Å": 1.708, "Bader_charge_e": 0.57}]}, "end_over_the_start_eV": {"r²SCAN": 0.07, "HSE06": -0.04, "DD-PBE0": -0.04, "HISS": -0.1, "HSE06, relaxed": -0.04}, "barrier_eV": {"r²SCAN": 0.51, "HSE06": 0.51, "DD-PBE0": 0.52, "HISS": 0.56, "HSE06, relaxed": 0.51}, "barrier's_range_across_methods": {"eV": 0.05, "percent_of_their_mean": 10}, "zero-point_change_eV": -0.01, "rates": {"100 °C": {"prefactor_THz": 9.4, "log10_of_the_rate_per_second": {"r²SCAN": 6.1, "HSE06": 6.0, "DD-PBE0": 6.0, "HISS": 5.4, "HSE06, relaxed": 6.1}, "range_in_decades": 0.7, "H's_rate_over_D's": 2.3}, "250 °C": {"prefactor_THz": 5.5, "log10_of_the_rate_per_second": {"r²SCAN": 7.8, "HSE06": 7.8, "DD-PBE0": 7.7, "HISS": 7.3, "HSE06, relaxed": 7.8}, "range_in_decades": 0.5, "H's_rate_over_D's": 2.1}, "400 °C": {"prefactor_THz": 3.8, "log10_of_the_rate_per_second": {"r²SCAN": 8.8, "HSE06": 8.7, "DD-PBE0": 8.7, "HISS": 8.4, "HSE06, relaxed": 8.8}, "range_in_decades": 0.4, "H's_rate_over_D's": 1.9}}}, {"hop": "H₂ moves to another place", "saddles_on_the_way": 2, "H_moves_Å": [4.53, 5.49], "film's_change": {"furthest_move": "O by 0.26 Å"}, "saddle": {"its_unstable_mode_moves_most": "H", "hydrogen": [{"nearest_O_Å": 1.693, "its_metals": "Zn at 2.20 Å (4 O)", "other_H_Å": 0.769, "Bader_charge_e": 0.13}, {"nearest_O_Å": 2.246, "its_metals": "Zn at 2.14 Å (4 O)", "other_H_Å": 0.769, "Bader_charge_e": -0.17}], "atoms_within_3.5_Å_of_the_moving_H_xyz": "H 0.00 0.00 0.00; H 0.03 0.18 0.75; Zn 2.04 0.62 -0.28; O 1.31 -0.95 -1.56; Ga 0.34 0.45 -2.34; O 0.90 1.84 -1.26; O -0.29 0.31 2.40; Zn -1.98 -0.21 1.55; O -1.39 -0.20 -2.11; In -0.69 -2.18 -1.18; O -1.83 -1.81 0.55; Zn -2.54 1.06 -1.24; Zn 0.88 -1.10 2.80; O 2.96 0.59 1.36; O -3.21 1.10 0.61", "imaginary_wavenumber_cm⁻¹": 180}, "end": {"hydrogen_is": "H₂", "hydrogen": [{"nearest_O_Å": 2.256, "its_metals": "Zn at 2.07 Å (4 O), Zn at 2.08 Å (4 O)", "other_H_Å": 0.745, "Bader_charge_e": -0.09}, {"nearest_O_Å": 2.095, "its_metals": "Zn at 2.24 Å (4 O)", "other_H_Å": 0.745, "Bader_charge_e": 0.07}]}, "end_over_the_start_eV": {"r²SCAN": 1.12, "HSE06": 1.13, "DD-PBE0": 1.13, "HISS": 1.15, "HSE06, relaxed": 1.13}, "barrier_eV": {"r²SCAN": 1.27, "HSE06": 1.31, "DD-PBE0": 1.31, "HISS": 1.36, "HSE06, relaxed": 1.31}, "barrier's_range_across_methods": {"eV": 0.09, "percent_of_their_mean": 7}, "zero-point_change_eV": 0.04, "rates": {"100 °C": {"prefactor_THz": 0.77, "log10_of_the_rate_per_second": {"r²SCAN": -5.3, "HSE06": -5.8, "DD-PBE0": -5.8, "HISS": -6.6, "HSE06, relaxed": -5.8}, "range_in_decades": 1.3, "H's_rate_over_D's": 1.2}, "250 °C": {"prefactor_THz": 0.89, "log10_of_the_rate_per_second": {"r²SCAN": -0.3, "HSE06": -0.7, "DD-PBE0": -0.7, "HISS": -1.2, "HSE06, relaxed": -0.6}, "range_in_decades": 0.9, "H's_rate_over_D's": 1.3}, "400 °C": {"prefactor_THz": 0.92, "log10_of_the_rate_per_second": {"r²SCAN": 2.4, "HSE06": 2.2, "DD-PBE0": 2.2, "HISS": 1.7, "HSE06, relaxed": 2.2}, "range_in_decades": 0.7, "H's_rate_over_D's": 1.3}}}]}], "note_on_the_runs": "A run of rough relaxations has up to four, with the time of all and the steps of the longest.", "run_times": ["rough r²SCAN relaxations of a search, in our DFT code, 9 runs (164 atoms): 518 to 2,389 s each on 4 vCPUs (AMD EPYC, Intel Xeon).", "rough r²SCAN bands, with their saddles and descents, in our DFT code, 22 runs (164 atoms): 389 to 5,300 s each on 8 vCPUs (AMD EPYC, Intel Xeon).", "rough r²SCAN bands, with their saddles and descents, in our DFT code, 5 runs (164 atoms): 1,694 to 4,408 s each on 4 vCPUs (AMD EPYC, Intel Xeon).", "r²SCAN saddle search and single point, in our DFT code, 3 runs (164 atoms): 281 to 547 s each on 8 vCPUs (Intel Xeon).", "single points in HSE06, DD-PBE0, HISS, with the search for lower states, in our DFT code, 3 runs (164 atoms): 706 to 1,363 s each on 16 vCPUs (AMD EPYC, Intel Xeon).", "HSE06 saddle search and single point, in our DFT code (164 atoms): 3,101 s on 16 vCPUs (Intel Xeon).", "r²SCAN relaxation and single point, in our DFT code, 3 runs (164 atoms): 280 to 926 s each on 8 vCPUs (Intel Xeon).", "single points in HSE06, DD-PBE0, HISS, with the search for lower states, in our DFT code, 3 runs (164 atoms): 46 to 56 s each on one H100.", "HSE06 relaxation and single point, in our DFT code, 2 runs (164 atoms): 23 to 24 s each on one H100.", "the whole cell's rough r²SCAN force constants, by finite differences, in our DFT code, 4 runs (164 atoms): 11,089 to 24,797 s each on 4 vCPUs (AMD EPYC, Intel Xeon).", "HSE06 saddle search and single point, in our DFT code, 2 runs (164 atoms): 29 to 31 s each on one H100.", "HSE06 relaxation and single point, in our DFT code (164 atoms): 1,244 s on 16 vCPUs (Intel Xeon).", "the whole cell's rough r²SCAN force constants, by finite differences, in our DFT code (164 atoms): 178 s on one H100.", "single points in r²SCAN, HSE06, DD-PBE0, HISS, with the search for lower states, in our DFT code, 2 runs (164 atoms): 40 to 47 s each on one H100."]}